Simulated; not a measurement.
{"formula": "Ra2OBrF", "space_group": "P3m1", "property": "orbital make-up of the electronic states", "method": {"name": "r²SCAN+rVV10, with Löwdin's projections of the states", "program": "our DFT code", "known_error": "In our tests on 61 crystals, our DFT code and VASP agreed within 0.05 eV on a centre and 1 point on a share nine times in ten, but another choice of orbitals often changes a share by 10 to 60% of itself, and typically moves a centre by 0.1 eV, or by 0.3 for an early metal's d and 0.7 for a metal's p."}, "notes": ["Our DFT code projects the states on free atoms' orbitals, made orthogonal by Löwdin's method, and our own script averages over energy, so counts and shares are approximate.", "A shell's centre is the mean energy of the middle 80% of its filled states, over all its element's atoms, and its marks are the means around their 10% and 90% points. Its count includes its share of the bonds, so a formally empty shell has one too.", "What a shell has below the lowest energy that is counted, as in the 2s bands of N, O and F, is left out, so its count can be short.", "Energies are from the valence-band top, and states are counted down to −12 eV. A shell may have gaps between its marks, so its centre is a mean and needn't be a level. Weight in a distant band can pull a mark far out, and the centre too.", "The shares of the highest filled and the lowest empty state are means over any states that are degenerate with them. Those within 0.3 eV can differ, since a flatter band nearby can outweigh that state.", "The empty d shell of Ra is projected on for the shares, and not for the counts.", "The d shell of Ra is wide enough to take in part of the neighbours' states, so its weight in the filled states can be too high.", "These states are calculated without spin–orbit coupling, which would split Br 4p.", "The remaining notes are on the crystal's structure and ground state.", "Nearly all the compounds of Ra from which the hull is built are copies of like elements' compounds, so a missing competing phase is likelier than usual.", "The gap in r²SCAN+rVV10 is typically 20 to 30% too narrow, by our tests.", "With spin–orbit coupling a gap in r²SCAN+rVV10 is usually too narrow, so it needn't be nearer the real one than the gap without."], "caution": "Some of these results are doubtful; see the notes after them.", "structure": {"cell": {"a": 4.51, "c": 8.072}, "sites": [["Ra", "1a", 0, 0, 0], ["Ra", "1b", "1/3", "2/3", 0.4088], ["O", "1a", 0, 0, 0.3123], ["Br", "1c", "2/3", "1/3", 0.7156], ["F", "1b", "1/3", "2/3", 0.062]], "relaxed_in": "r²SCAN+rVV10", "starting_structure": "a guess, made by putting other elements into another crystal's structure, with its cell estimated from like compounds, by learned potentials and a fit to DFT's volumes"}, "values": {"filled_shells": {"O 2p": {"electrons_per_atom": 5.5, "centre_eV": -0.38, "lower_mark_eV": -1.5, "upper_mark_eV": -0.1}, "Br 4p": {"electrons_per_atom": 5.8, "centre_eV": -2.67, "lower_mark_eV": -3.1, "upper_mark_eV": -2.4}, "F 2p": {"electrons_per_atom": 5.8, "centre_eV": -4.48, "lower_mark_eV": -5.8, "upper_mark_eV": -4.1}}, "shares_within_0.3_eV_of_the_valence_band_top_percent": {"O 2p": 81, "Ra 6d": 10, "Br 4p": 2, "the rest": 7}, "shares_within_0.3_eV_of_the_conduction_band_bottom_percent": {"Ra 6d": 6, "Br 4p": 1, "O 2p": 1, "the rest": 91}, "shares_of_the_highest_filled_state_percent": {"O 2p": 80, "Ra 6d": 9, "Br 4p": 3, "the rest": 7}, "shares_of_the_lowest_empty_state_percent": {"Ra 6d": 5, "the rest": 95}}, "ground_state": {"method": "r²SCAN+rVV10", "program": "our DFT code", "energy_above_hull_meV_per_atom": 23, "magnetic_order": "none"}, "notes_on_the_results": {"notes": ["The rest of the states lies in shells that aren't named, such as most elements' outer s, or in no orbital, as between the atoms. At the conduction-band bottom it is so large that the named shells are a poor description. Most metals' empty p shells aren't projected on, so their neighbours' counts and shares take in part of that weight."]}, "run_times": {"this_property": ["Our DFT code, r²SCAN+rVV10 single point with density of states, 2 runs (5 atoms, 147 k-points, 1,372-point k-mesh for the density of states): 18 to 24 s each on 16 vCPUs (Intel Xeon).", "Of these, the runs added for the analysis of the shells (methods run: r²SCAN+rVV10) used 4.8 vCPU-minutes.", "Of these, the runs added for the analysis of the band edges (methods run: r²SCAN+rVV10) used 6.4 vCPU-minutes.", "A calculation may also rest on runs that weren't added for it."]}}